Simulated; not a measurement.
{"formula": "Zr2Rh5As", "space_group": "Pbam", "property": "Bader charges", "method": {"name": "r²SCAN, with Bader's analysis of the density", "program": "our DFT code", "known_error": "In our tests on over 100 crystals, our DFT code's and VASP's mean charges of an element differed by 0.01 e in the median, and by about 0.3 e at most, in perchlorates, where our DFT code's match a calculation with all the electrons."}, "notes": ["Sites are numbered by element in the order of the structure's list, and are given only where an element's atoms differ by 0.05 e or more.", "A Bader charge is not an oxidation state: in a salt it's usually smaller, and in an alloy it also counts how the atoms share the space.", "Our own script averages the atoms' charges, and gives any maximum of the density on a bond between two like atoms of a non-metal or metalloid to those atoms.", "Electrons between the atoms, as in an electride, count as an atom's unless the density has a maximum there."], "caution": "The crystal's structure or ground state is in some doubt; see the notes after the results.", "values": {"mean_charges_e": {"Zr": 1.75, "Rh": -0.67, "As": -0.17}, "charges_of_unlike_sites_e": {"Rh1": -0.67, "Rh2": -0.64, "Rh3": -0.69}, "mean_basin_volumes_Å3": {"Zr": 11.8, "Rh": 16.7, "As": 15.3}}, "structure": {"cell": {"a": 5.601, "b": 10.888, "c": 4.017}, "sites": [["Zr", "4g", 0.1785, 0.1421, 0], ["Rh", "2b", 0, 0, 0.5], ["Rh", "4g", 0.1885, 0.3939, 0], ["Rh", "4h", 0.0655, 0.7441, 0.5], ["As", "2d", 0, 0.5, 0.5]], "relaxed_in": "r²SCAN", "starting_structure": "a guess, made by putting other elements into another crystal's structure, and relaxing or resizing it with learned potentials"}, "ground_state": {"method": "r²SCAN", "program": "our DFT code", "energy_above_hull_meV_per_atom": 0, "magnetic_order": "none"}, "notes_on_the_results": {"notes": ["The remaining notes are on the crystal's structure and ground state.", "The ground state's bands, in r²SCAN, touch or overlap only slightly, and that functional can close a real gap."]}, "run_times": {"this_property": ["Our DFT code, r²SCAN single point with Bader charges (16 atoms, 378 k-points): 23 s on 16 vCPUs (AMD EPYC)."]}}